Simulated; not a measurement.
{"series": "Thermal ALD from Rh(acac)(cod) and Si2H6", "what_changes": "the film or its face", "about": "These values are gathered from the members' own records, and the series may have further members that aren't given here. A pair of members is compared in the methods that have both. The methods disagree on it if two put it in opposite orders, each by more than any stated margin, and it's otherwise too close to tell if one is within that margin. Signs are counted likewise. A percentage is null where the mean size is within the margin. Agreement between methods doesn't show that they're right.", "quantities": [{"quantity": "the lowest temperature at which one dose of the precursor by itself leaves a C atom a nm² in broken ligands, in K", "methods_and_checks": ["Our own mean-field simulations of thermal ALD on one face of the film, every 25 °C from 50 to 650 °C, with rate constants from plane-wave DFT: rev-vdW-DF2's structures and vibrations, and each functional's single points. Doses are 10 Pa of the precursor for 2 s and 100 Pa of each co-reactant for 10 s. optB88-vdW is close kin to rev-vdW-DF2, and RPBE has no dispersion, which can give a molecule a false barrier to landing. The model has only the film's own surface and buries free carbon only where a quantity says so, so it can miss the decomposition that ends a real window. It assumes that by-products never return, so that an uphill cycle can run, that a dose of Si or B limits itself, and that just one layer of a compound film can react in a cycle, and mixes freely. It also assumes that H and a co-reactant's own species don't crowd the precursor's, though in DFT's layers they do. Many windows rest on that, so a note gives rev-vdW-DF2's value with shared crowding where it differs. Each cycle has its own list of steps, whose choice can change a carbon-bearing precursor's growth hundreds of times, and decide whether there is any. A full layer can jam, since a step's products need their whole size in it, which can give a false lack of growth. Growth can be very sensitive to those sizes: making one residue 7% smaller cut one cycle's a hundredfold, and giving fragments that differ only in H their own sizes, in place of one, moved some onsets by over 200 K, in several functionals alike. Growth counts as the film's where it's near its composition, the precursor doesn't go on depositing with its residues, and no one foreign solid stays favoured, with over one atom a nm² of its foreign elements on the face, through all the doses (in unlimited growth, the precursor's) of the last cycle, or of most of the last ones where they swing. One usually is after some dose, so a real film may be impure. Growth doesn't count as self-limited where a longer dose of the precursor, or of a co-reactant with Al or Zn, was found to raise the deposit steeply, to several layers. All four functionals put every checked deposition from a halide, a carbonyl or RuO4 too far uphill, by about half of its enthalpy's mean size, so a lack of growth, or etching, may be false even where they agree. This model missed our pass mark against published processes (70% of each outcome right, and temperatures within 50 K, better than guessing their median and 75% in order). So did an earlier version, whose cases guided its changes. It ran at its own doses, on flat faces, and is fitted to no case, but wasn't built blind to any. Growth counted, self-limited or not, at any temperature that the paper tried, unless one foreign solid stayed favoured. The figures are rev-vdW-DF2's. Its new cases are too few for a pass. Of 6 processes that grew the metal, it grew it in 3, but all of those are just old cases with one more dose. In 6 that grew an oxide or a nitride, it grew no metal, but nothing else either. For 7 precursors, its temperatures of decomposition were a mean 219 K from the published ones (42% of the absolute temperature; +162 K with its sign), or 120 K (23%; +40 K) if their carbon can become graphite, against 85 K for guessing their median. Many of the published ones are only upper bounds, and one is disputed. On the old cases, which are no test of the changes, it grew the metal in 19 of the 24 that did (RPBE in 4, and rev-vdW-DF2 in 2 if every adsorbate crowds every other), and wrongly in 3 of the 11 that didn't. It was off by 78 K (16%; +58 K) in 18 lowest reported temperatures of growth, against 47 K for guessing, and by 267 K (50%; +255 K) in 8 of decomposition, or 126 K (24%; +37 K) with graphite, against 86 K. Temperatures outside 50 to 650 °C count as those ends, and without graphite 9 of the 15 precursors didn't decompose below 650 °C. Most of the processes that grew the metal burn the ligands of Ru, Rh or Ir, and none confirms the model's growth from a chloride, or of a silicide or an aluminide. The model also missed our pass mark on published processes for Co, Cu, Ni, Pt, W and four nitrides, with no silicide or aluminide among them. They were listed beforehand, but the model was then changed after runs on closely related cycles, and a few weren't calculated. In rev-vdW-DF2 it grew the metal in 13 of 15 that did (7 if every adsorbate crowds every other, and 4 in RPBE), though two of those were only a Cu precursor's own decomposition. The count stayed at 13 until more of nitrogen's steps were added, which made it 14, but that came after these results had been seen, so the gain is no test. It grew the metal in just 2 of 12 more that had been set aside as poorer tests. It grew a conducting nitride in 2 of 10 that did, and only from 450 °C. Of 28 that gave an oxide, another nitride or nothing, it wrongly grew the conductor in 11 (4 with that crowding), and nothing in 14. With O₂ or O₃ as the only co-reactant, all 12 processes of Co, Cu, Ni and W really gave oxides, but it gave the metal in 7. It was off by a mean 122 K (23% of the absolute temperature; +89 K with its sign) in 11 lowest reported temperatures of growth, most of all on the nitrides, against 79 K for guessing their median. In 11 temperatures of decomposition, many only bounds and none on Cu or Ni, it was off by 264 K (51%; +264 K), or 135 K (26%; +84 K) with graphite, against 66 K. Those figures count as 650 °C the 2 that didn't grow below that, and the 7 that didn't decompose (1 with graphite)."], "members": [{"member": "Rh(100)", "note": "None up to 923 K in RPBE. Perhaps lower in rev-vdW-DF2, r²SCAN+rVV10 and optB88-vdW. The precursor's carbon has no sink in the model's main runs, so any that stays shuts the face, and limits the growth by assumption. A lack of deposition by the precursor alone, or a window's upper end, is therefore no sign that it's stable. In the other limit, if its carbon can also become graphite with no barrier, which may be too easy, the precursor alone first goes on depositing at 275 °C in rev-vdW-DF2. Only bare C atoms and chains become graphite, so any other fragments can jam the face, and delay that by over 100 K. Near or below the simulated amounts of C*, DFT's layers rebuild the face or react, so their saturation is unsure, and a real face may go on reacting.", "rev-vdW-DF2": 323.0, "r²SCAN+rVV10": 323.0, "optB88-vdW": 323.0}, {"member": "Rh(111)", "note": "None up to 923 K in RPBE. Perhaps lower in rev-vdW-DF2, r²SCAN+rVV10 and optB88-vdW. The precursor's carbon has no sink in the model's main runs, so any that stays shuts the face, and limits the growth by assumption. A lack of deposition by the precursor alone, or a window's upper end, is therefore no sign that it's stable. In the other limit, if its carbon can also become graphite with no barrier, which may be too easy, the precursor alone first goes on depositing at 375 °C in rev-vdW-DF2. Only bare C atoms and chains become graphite, so any other fragments can jam the face, and delay that by over 100 K.", "rev-vdW-DF2": 323.0, "r²SCAN+rVV10": 323.0, "optB88-vdW": 323.0}, {"member": "Rh(211)", "note": "Perhaps lower in rev-vdW-DF2, r²SCAN+rVV10, optB88-vdW and RPBE. In the model all sites are alike, and each fragment and top has the best place that was found, so on this face every site can act as the step's edge, and the terraces have no paths of their own. As the precursor lands, a ligand already lets go of much of its hold on the metal, so its binding includes that, and its first barriers aren't those of the whole molecule. Whether a search finds such a form is partly chance, and can make similar precursors' binding differ by over 2 eV. The precursor's carbon has no sink in the model's main runs, so any that stays shuts the face, and limits the growth by assumption. A lack of deposition by the precursor alone, or a window's upper end, is therefore no sign that it's stable. In the other limit, if its carbon can also become graphite with no barrier, which may be too easy, the precursor alone first goes on depositing at 275 °C in rev-vdW-DF2. Only bare C atoms and chains become graphite, so any other fragments can jam the face, and delay that by over 100 K. Near or below the simulated amounts of C*, DFT's layers rebuild the face or react, so their saturation is unsure, and a real face may go on reacting.", "rev-vdW-DF2": 323.0, "r²SCAN+rVV10": 323.0, "optB88-vdW": 323.0, "RPBE": 323.0}], "agreement": {"margin": 25.0, "all methods but RPBE": {"on_each_member's_sign": {"agree": 3, "disagree": 0}, "on_each_pair's_order": {"agree": 0, "disagree": 0, "too_close_to_tell": 3}}, "all methods": {"on_each_member's_sign": {"agree": 3, "disagree": 0}, "on_each_pair's_order": {"agree": 0, "disagree": 0, "too_close_to_tell": 3}}, "r²SCAN+rVV10 against rev-vdW-DF2": {"on_each_member's_sign": {"agree": 3, "disagree": 0}, "on_each_pair's_order": {"agree": 0, "disagree": 0, "too_close_to_tell": 3}, "mean_difference": 0.0, "mean_absolute_difference_as_percent_of_the_mean_size": 0.0, "mean_absolute_difference_in_changes_between_members_as_percent_of_their_mean_size": null}, "optB88-vdW against rev-vdW-DF2": {"on_each_member's_sign": {"agree": 3, "disagree": 0}, "on_each_pair's_order": {"agree": 0, "disagree": 0, "too_close_to_tell": 3}, "mean_difference": 0.0, "mean_absolute_difference_as_percent_of_the_mean_size": 0.0, "mean_absolute_difference_in_changes_between_members_as_percent_of_their_mean_size": null}}}, {"quantity": "the lowest temperature at which the precursor by itself goes on depositing if its carbon can also become graphite with no barrier, in K", "methods_and_checks": ["Our own mean-field simulations of thermal ALD on one face of the film, every 25 °C from 50 to 650 °C, with rate constants from plane-wave DFT: rev-vdW-DF2's structures and vibrations, and each functional's single points. Doses are 10 Pa of the precursor for 2 s and 100 Pa of each co-reactant for 10 s. optB88-vdW is close kin to rev-vdW-DF2, and RPBE has no dispersion, which can give a molecule a false barrier to landing. The model has only the film's own surface and buries free carbon only where a quantity says so, so it can miss the decomposition that ends a real window. It assumes that by-products never return, so that an uphill cycle can run, that a dose of Si or B limits itself, and that just one layer of a compound film can react in a cycle, and mixes freely. It also assumes that H and a co-reactant's own species don't crowd the precursor's, though in DFT's layers they do. Many windows rest on that, so a note gives rev-vdW-DF2's value with shared crowding where it differs. Each cycle has its own list of steps, whose choice can change a carbon-bearing precursor's growth hundreds of times, and decide whether there is any. A full layer can jam, since a step's products need their whole size in it, which can give a false lack of growth. Growth can be very sensitive to those sizes: making one residue 7% smaller cut one cycle's a hundredfold, and giving fragments that differ only in H their own sizes, in place of one, moved some onsets by over 200 K, in several functionals alike. Growth counts as the film's where it's near its composition, the precursor doesn't go on depositing with its residues, and no one foreign solid stays favoured, with over one atom a nm² of its foreign elements on the face, through all the doses (in unlimited growth, the precursor's) of the last cycle, or of most of the last ones where they swing. One usually is after some dose, so a real film may be impure. Growth doesn't count as self-limited where a longer dose of the precursor, or of a co-reactant with Al or Zn, was found to raise the deposit steeply, to several layers. All four functionals put every checked deposition from a halide, a carbonyl or RuO4 too far uphill, by about half of its enthalpy's mean size, so a lack of growth, or etching, may be false even where they agree. This model missed our pass mark against published processes (70% of each outcome right, and temperatures within 50 K, better than guessing their median and 75% in order). So did an earlier version, whose cases guided its changes. It ran at its own doses, on flat faces, and is fitted to no case, but wasn't built blind to any. Growth counted, self-limited or not, at any temperature that the paper tried, unless one foreign solid stayed favoured. The figures are rev-vdW-DF2's. Its new cases are too few for a pass. Of 6 processes that grew the metal, it grew it in 3, but all of those are just old cases with one more dose. In 6 that grew an oxide or a nitride, it grew no metal, but nothing else either. For 7 precursors, its temperatures of decomposition were a mean 219 K from the published ones (42% of the absolute temperature; +162 K with its sign), or 120 K (23%; +40 K) if their carbon can become graphite, against 85 K for guessing their median. Many of the published ones are only upper bounds, and one is disputed. On the old cases, which are no test of the changes, it grew the metal in 19 of the 24 that did (RPBE in 4, and rev-vdW-DF2 in 2 if every adsorbate crowds every other), and wrongly in 3 of the 11 that didn't. It was off by 78 K (16%; +58 K) in 18 lowest reported temperatures of growth, against 47 K for guessing, and by 267 K (50%; +255 K) in 8 of decomposition, or 126 K (24%; +37 K) with graphite, against 86 K. Temperatures outside 50 to 650 °C count as those ends, and without graphite 9 of the 15 precursors didn't decompose below 650 °C. Most of the processes that grew the metal burn the ligands of Ru, Rh or Ir, and none confirms the model's growth from a chloride, or of a silicide or an aluminide. The model also missed our pass mark on published processes for Co, Cu, Ni, Pt, W and four nitrides, with no silicide or aluminide among them. They were listed beforehand, but the model was then changed after runs on closely related cycles, and a few weren't calculated. In rev-vdW-DF2 it grew the metal in 13 of 15 that did (7 if every adsorbate crowds every other, and 4 in RPBE), though two of those were only a Cu precursor's own decomposition. The count stayed at 13 until more of nitrogen's steps were added, which made it 14, but that came after these results had been seen, so the gain is no test. It grew the metal in just 2 of 12 more that had been set aside as poorer tests. It grew a conducting nitride in 2 of 10 that did, and only from 450 °C. Of 28 that gave an oxide, another nitride or nothing, it wrongly grew the conductor in 11 (4 with that crowding), and nothing in 14. With O₂ or O₃ as the only co-reactant, all 12 processes of Co, Cu, Ni and W really gave oxides, but it gave the metal in 7. It was off by a mean 122 K (23% of the absolute temperature; +89 K with its sign) in 11 lowest reported temperatures of growth, most of all on the nitrides, against 79 K for guessing their median. In 11 temperatures of decomposition, many only bounds and none on Cu or Ni, it was off by 264 K (51%; +264 K), or 135 K (26%; +84 K) with graphite, against 66 K. Those figures count as 650 °C the 2 that didn't grow below that, and the 7 that didn't decompose (1 with graphite)."], "members": [{"member": "Rh(100)", "note": "No temperature can be given in RPBE. The precursor's carbon has no sink in the model's main runs, so any that stays shuts the face, and limits the growth by assumption. A lack of deposition by the precursor alone, or a window's upper end, is therefore no sign that it's stable. In the other limit, if its carbon can also become graphite with no barrier, which may be too easy, the precursor alone first goes on depositing at 275 °C in rev-vdW-DF2. Only bare C atoms and chains become graphite, so any other fragments can jam the face, and delay that by over 100 K. Near or below the simulated amounts of C*, DFT's layers rebuild the face or react, so their saturation is unsure, and a real face may go on reacting.", "rev-vdW-DF2": 548.0, "r²SCAN+rVV10": 598.0, "optB88-vdW": 548.0}, {"member": "Rh(111)", "note": "No temperature can be given in RPBE. The precursor's carbon has no sink in the model's main runs, so any that stays shuts the face, and limits the growth by assumption. A lack of deposition by the precursor alone, or a window's upper end, is therefore no sign that it's stable. In the other limit, if its carbon can also become graphite with no barrier, which may be too easy, the precursor alone first goes on depositing at 375 °C in rev-vdW-DF2. Only bare C atoms and chains become graphite, so any other fragments can jam the face, and delay that by over 100 K.", "rev-vdW-DF2": 648.0, "r²SCAN+rVV10": 673.0, "optB88-vdW": 723.0}, {"member": "Rh(211)", "note": "No temperature can be given in RPBE. In the model all sites are alike, and each fragment and top has the best place that was found, so on this face every site can act as the step's edge, and the terraces have no paths of their own. As the precursor lands, a ligand already lets go of much of its hold on the metal, so its binding includes that, and its first barriers aren't those of the whole molecule. Whether a search finds such a form is partly chance, and can make similar precursors' binding differ by over 2 eV. The precursor's carbon has no sink in the model's main runs, so any that stays shuts the face, and limits the growth by assumption. A lack of deposition by the precursor alone, or a window's upper end, is therefore no sign that it's stable. In the other limit, if its carbon can also become graphite with no barrier, which may be too easy, the precursor alone first goes on depositing at 275 °C in rev-vdW-DF2. Only bare C atoms and chains become graphite, so any other fragments can jam the face, and delay that by over 100 K. Near or below the simulated amounts of C*, DFT's layers rebuild the face or react, so their saturation is unsure, and a real face may go on reacting.", "rev-vdW-DF2": 548.0, "r²SCAN+rVV10": 623.0, "optB88-vdW": 523.0}], "agreement": {"margin": 25.0, "all methods": {"on_each_member's_sign": {"agree": 3, "disagree": 0}, "on_each_pair's_order": {"agree": 2, "disagree": 0, "too_close_to_tell": 1}}, "r²SCAN+rVV10 against rev-vdW-DF2": {"on_each_member's_sign": {"agree": 3, "disagree": 0}, "on_each_pair's_order": {"agree": 2, "disagree": 0, "too_close_to_tell": 1}, "mean_difference": 50.0, "mean_absolute_difference_as_percent_of_the_mean_size": 8.6, "mean_absolute_difference_in_changes_between_members_as_percent_of_their_mean_size": 50.0}, "optB88-vdW against rev-vdW-DF2": {"on_each_member's_sign": {"agree": 3, "disagree": 0}, "on_each_pair's_order": {"agree": 2, "disagree": 0, "too_close_to_tell": 1}, "mean_difference": 16.7, "mean_absolute_difference_as_percent_of_the_mean_size": 5.7, "mean_absolute_difference_in_changes_between_members_as_percent_of_their_mean_size": 100.0}}}, {"quantity": "the width of the film's window of self-limited growth up to 400 °C, in K (25 for each temperature in it)", "methods_and_checks": ["Our own mean-field simulations of thermal ALD on one face of the film, every 25 °C from 50 to 650 °C, with rate constants from plane-wave DFT: rev-vdW-DF2's structures and vibrations, and each functional's single points. Doses are 10 Pa of the precursor for 2 s and 100 Pa of each co-reactant for 10 s. optB88-vdW is close kin to rev-vdW-DF2, and RPBE has no dispersion, which can give a molecule a false barrier to landing. The model has only the film's own surface and buries free carbon only where a quantity says so, so it can miss the decomposition that ends a real window. It assumes that by-products never return, so that an uphill cycle can run, that a dose of Si or B limits itself, and that just one layer of a compound film can react in a cycle, and mixes freely. It also assumes that H and a co-reactant's own species don't crowd the precursor's, though in DFT's layers they do. Many windows rest on that, so a note gives rev-vdW-DF2's value with shared crowding where it differs. Each cycle has its own list of steps, whose choice can change a carbon-bearing precursor's growth hundreds of times, and decide whether there is any. A full layer can jam, since a step's products need their whole size in it, which can give a false lack of growth. Growth can be very sensitive to those sizes: making one residue 7% smaller cut one cycle's a hundredfold, and giving fragments that differ only in H their own sizes, in place of one, moved some onsets by over 200 K, in several functionals alike. Growth counts as the film's where it's near its composition, the precursor doesn't go on depositing with its residues, and no one foreign solid stays favoured, with over one atom a nm² of its foreign elements on the face, through all the doses (in unlimited growth, the precursor's) of the last cycle, or of most of the last ones where they swing. One usually is after some dose, so a real film may be impure. Growth doesn't count as self-limited where a longer dose of the precursor, or of a co-reactant with Al or Zn, was found to raise the deposit steeply, to several layers. All four functionals put every checked deposition from a halide, a carbonyl or RuO4 too far uphill, by about half of its enthalpy's mean size, so a lack of growth, or etching, may be false even where they agree. This model missed our pass mark against published processes (70% of each outcome right, and temperatures within 50 K, better than guessing their median and 75% in order). So did an earlier version, whose cases guided its changes. It ran at its own doses, on flat faces, and is fitted to no case, but wasn't built blind to any. Growth counted, self-limited or not, at any temperature that the paper tried, unless one foreign solid stayed favoured. The figures are rev-vdW-DF2's. Its new cases are too few for a pass. Of 6 processes that grew the metal, it grew it in 3, but all of those are just old cases with one more dose. In 6 that grew an oxide or a nitride, it grew no metal, but nothing else either. For 7 precursors, its temperatures of decomposition were a mean 219 K from the published ones (42% of the absolute temperature; +162 K with its sign), or 120 K (23%; +40 K) if their carbon can become graphite, against 85 K for guessing their median. Many of the published ones are only upper bounds, and one is disputed. On the old cases, which are no test of the changes, it grew the metal in 19 of the 24 that did (RPBE in 4, and rev-vdW-DF2 in 2 if every adsorbate crowds every other), and wrongly in 3 of the 11 that didn't. It was off by 78 K (16%; +58 K) in 18 lowest reported temperatures of growth, against 47 K for guessing, and by 267 K (50%; +255 K) in 8 of decomposition, or 126 K (24%; +37 K) with graphite, against 86 K. Temperatures outside 50 to 650 °C count as those ends, and without graphite 9 of the 15 precursors didn't decompose below 650 °C. Most of the processes that grew the metal burn the ligands of Ru, Rh or Ir, and none confirms the model's growth from a chloride, or of a silicide or an aluminide. The model also missed our pass mark on published processes for Co, Cu, Ni, Pt, W and four nitrides, with no silicide or aluminide among them. They were listed beforehand, but the model was then changed after runs on closely related cycles, and a few weren't calculated. In rev-vdW-DF2 it grew the metal in 13 of 15 that did (7 if every adsorbate crowds every other, and 4 in RPBE), though two of those were only a Cu precursor's own decomposition. The count stayed at 13 until more of nitrogen's steps were added, which made it 14, but that came after these results had been seen, so the gain is no test. It grew the metal in just 2 of 12 more that had been set aside as poorer tests. It grew a conducting nitride in 2 of 10 that did, and only from 450 °C. Of 28 that gave an oxide, another nitride or nothing, it wrongly grew the conductor in 11 (4 with that crowding), and nothing in 14. With O₂ or O₃ as the only co-reactant, all 12 processes of Co, Cu, Ni and W really gave oxides, but it gave the metal in 7. It was off by a mean 122 K (23% of the absolute temperature; +89 K with its sign) in 11 lowest reported temperatures of growth, most of all on the nitrides, against 79 K for guessing their median. In 11 temperatures of decomposition, many only bounds and none on Cu or Ni, it was off by 264 K (51%; +264 K), or 135 K (26%; +84 K) with graphite, against 66 K. Those figures count as 650 °C the 2 that didn't grow below that, and the 7 that didn't decompose (1 with graphite)."], "members": [{"member": "Rh(100)", "note": "The precursor's carbon has no sink in the model's main runs, so any that stays shuts the face, and limits the growth by assumption. A lack of deposition by the precursor alone, or a window's upper end, is therefore no sign that it's stable. In the other limit, if its carbon can also become graphite with no barrier, which may be too easy, the precursor alone first goes on depositing at 275 °C in rev-vdW-DF2. Only bare C atoms and chains become graphite, so any other fragments can jam the face, and delay that by over 100 K. Near or below the simulated amounts of C*, DFT's layers rebuild the face or react, so their saturation is unsure, and a real face may go on reacting.", "rev-vdW-DF2": 0.0, "r²SCAN+rVV10": 0.0, "optB88-vdW": 0.0, "RPBE": 0.0}, {"member": "Rh(111)", "note": "The precursor's carbon has no sink in the model's main runs, so any that stays shuts the face, and limits the growth by assumption. A lack of deposition by the precursor alone, or a window's upper end, is therefore no sign that it's stable. In the other limit, if its carbon can also become graphite with no barrier, which may be too easy, the precursor alone first goes on depositing at 375 °C in rev-vdW-DF2. Only bare C atoms and chains become graphite, so any other fragments can jam the face, and delay that by over 100 K.", "rev-vdW-DF2": 0.0, "r²SCAN+rVV10": 0.0, "optB88-vdW": 0.0, "RPBE": 0.0}, {"member": "Rh(211)", "note": "In the model all sites are alike, and each fragment and top has the best place that was found, so on this face every site can act as the step's edge, and the terraces have no paths of their own. As the precursor lands, a ligand already lets go of much of its hold on the metal, so its binding includes that, and its first barriers aren't those of the whole molecule. Whether a search finds such a form is partly chance, and can make similar precursors' binding differ by over 2 eV. The precursor's carbon has no sink in the model's main runs, so any that stays shuts the face, and limits the growth by assumption. A lack of deposition by the precursor alone, or a window's upper end, is therefore no sign that it's stable. In the other limit, if its carbon can also become graphite with no barrier, which may be too easy, the precursor alone first goes on depositing at 275 °C in rev-vdW-DF2. Only bare C atoms and chains become graphite, so any other fragments can jam the face, and delay that by over 100 K. Near or below the simulated amounts of C* and Si*, DFT's layers rebuild the face or react, so their saturation is unsure, and a real face may go on reacting.", "rev-vdW-DF2": 0.0, "r²SCAN+rVV10": 0.0, "optB88-vdW": 0.0, "RPBE": 0.0}], "agreement": {"margin": 25.0, "all methods but RPBE": {"on_each_member's_sign": {"agree": 0, "disagree": 0, "too_close_to_tell": 3}, "on_each_pair's_order": {"agree": 0, "disagree": 0, "too_close_to_tell": 3}}, "all methods": {"on_each_member's_sign": {"agree": 0, "disagree": 0, "too_close_to_tell": 3}, "on_each_pair's_order": {"agree": 0, "disagree": 0, "too_close_to_tell": 3}}, "r²SCAN+rVV10 against rev-vdW-DF2": {"on_each_member's_sign": {"agree": 0, "disagree": 0, "too_close_to_tell": 3}, "on_each_pair's_order": {"agree": 0, "disagree": 0, "too_close_to_tell": 3}, "mean_difference": 0.0, "mean_absolute_difference_as_percent_of_the_mean_size": null, "mean_absolute_difference_in_changes_between_members_as_percent_of_their_mean_size": null}, "optB88-vdW against rev-vdW-DF2": {"on_each_member's_sign": {"agree": 0, "disagree": 0, "too_close_to_tell": 3}, "on_each_pair's_order": {"agree": 0, "disagree": 0, "too_close_to_tell": 3}, "mean_difference": 0.0, "mean_absolute_difference_as_percent_of_the_mean_size": null, "mean_absolute_difference_in_changes_between_members_as_percent_of_their_mean_size": null}, "RPBE against rev-vdW-DF2": {"on_each_member's_sign": {"agree": 0, "disagree": 0, "too_close_to_tell": 3}, "on_each_pair's_order": {"agree": 0, "disagree": 0, "too_close_to_tell": 3}, "mean_difference": 0.0, "mean_absolute_difference_as_percent_of_the_mean_size": null, "mean_absolute_difference_in_changes_between_members_as_percent_of_their_mean_size": null}}}]}